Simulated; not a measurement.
{"formula": "ZnZrO3", "space_group": "R-3c", "property": "effective masses", "method": {"name": "r²SCAN without spin–orbit coupling or phonons, as the bare bands' conductivity masses, averaged over each edge's carriers at 300 K", "program": "The DFT code and BoltzTraP2 26.3.1", "known_error": "In our tests against HSE06 with spin–orbit coupling, r²SCAN's mean masses were 8% off for the electrons of 12 semiconductors and 13% off for the holes of nine, which were mostly too light."}, "notes": ["A carrier's mass is the harmonic mean over directions.", "The distance to the next band is the least at one k-point, among the states within 0.1 eV of the edge.", "Coordinates of k are in the reciprocal axes of the conventional cell.", "The remaining notes are on the crystal's structure and ground state.", "The gap in r²SCAN is typically 20 to 30% too narrow, by our tests."], "values": {"electron_mass_mₑ": 0.5, "electron_masses_by_direction_mₑ": {"in the ab plane": 0.4, "along c": 0.9}, "electron_density_of_states_mass_mₑ": 0.51, "effective_density_of_conduction_states_at_300_K_per_cm3": 9.1e+18, "conduction_bottom_at": "Γ", "distance_to_the_next_conduction_band_eV": 0.56, "hole_mass_mₑ": 1.8, "hole_masses_by_direction_mₑ": {"in the ab plane": 1.5, "along c": 3.7}, "hole_density_of_states_mass_mₑ": 4.7, "effective_density_of_valence_states_at_300_K_per_cm3": 2.6e+20, "valence_top_at": "near k = (0, 0, 0.57)", "distance_to_the_next_valence_band_eV": 0.0}, "structure": {"cell": {"a": 5.346, "c": 14.573}, "sites": [["Zn", "6a", 0, 0, 0.25], ["Zr", "6b", 0, 0, 0], ["O", "18e", 0.3575, 0, 0.25]], "relaxed_in": "r²SCAN", "starting_structure": "a guess, made by putting other elements into a known structure and scaling its cell"}, "ground_state": {"method": "r²SCAN", "program": "dft", "energy_above_hull_meV_per_atom": 98, "magnetic_order": "none"}, "run_times": {"this_property": ["r²SCAN single point with band energies, 3 runs (10 atoms, 108 k-points): from 6 s (bands at 1 k-point) to 9 s (bands at 55 k-points) on 4 vCPUs (AMD EPYC), summing to 23 s.", "r²SCAN single point with band energies, 4 runs (10 atoms, 108 k-points): from 5 s (bands at 207 k-points) to 7 s (bands at 320 k-points) on 16 vCPUs (AMD EPYC), summing to 25 s.", "BoltzTraP2, band interpolation and Boltzmann transport (10 atoms, 6 bands, 525 irreducible k-points): 26 s on 4 vCPUs (Intel Xeon).", "Together these used 9.9 vCPU-minutes."]}}